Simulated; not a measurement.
{"material": "Pm-3m Cu₃Au(110) on Pnma GdAlO₃(001)", "family": "metals on semiconductors and insulators", "design": {"substrate": "GdAlO3", "film": "Cu3Au", "fit": 1}, "method": "One abrupt interface between two stoichiometric slabs in vacuum, at 0 K, with the film strained to the substrate. Indices are on the axes of each space group's standard setting. Each crystal was relaxed beforehand in r²SCAN+rVV10 in VASP. The learned potential PET-MAD ranked its faces and endings, and with D3 chose the arrangement, and but for magnetic metals and some other magnets set the film's thinning and inner displacements and each slab's far face, which DFT holds as they are. r²SCAN+rVV10 in our DFT code (PAW, 480 eV, dipole correction) relaxed up to 6 Å on each side of the interface, and the same atoms of each slab alone, for up to three pairs of endings. The values are those of the pair with the highest work of separation less the cost of its two cuts, which is the potential's less what the bare slabs gain in DFT. Band edges are those of the unstrained bulk crystals in HSE06, plus any spin–orbit shift from r²SCAN in VASP, lined up by the atoms' potentials in each slab's middle, and followed to the interface along any field there.", "check_against_measurements": {"summary": "The barriers were compared with published measurements on 249 pairs, whatever face was measured and with a pair's two barriers related by its measured gap, and were 0.45 eV off for electrons and 0.53 for holes (root mean square), with the largest misses on wide gaps. Their differences between two substrates under one metal beat predicting none, though for electrons only narrowly without the gaps of over 5 eV, but those between two metals on one substrate didn't: they were 0.44 eV off against 0.38, though 70% of those measured at 0.2 eV or more had the right sign. The works were compared with those of 62 pairs, mostly from liquid drops on ceramics or glass and then raised by 28% (the median by which the solid metals' calculated surface energies exceed their liquids' measured surface tensions), and were 0.76 J/m² too high on average, most of all on nitrides, SiC and diamond, and their differences were worse than predicting none (1.04 against 0.54 J/m²). The dipole is unchecked. Where two metals' barriers were calculated to differ by 0.65 eV or more, the measured difference was typically a third of that, so a ranking of metals is the calculation's, and may not hold in real contacts. The 25 electron barriers that were calculated at 0.6 eV or less, with 1.5 eV or more for holes, were 0.5 eV too low on average. About a fifth of the library was added after this comparison: most of its magnets, ordered alloys and semimetals, every crystal of over 24 atoms, and those with Pr, Nd or a noble gas. Eleven electron barriers with those metals, seven of them Cr's, were then 0.77 eV off, or 0.43 without Cr on BN, which was 2.2 eV too low. Three more were stopped unfinished.", "properties": {"electron barrier": {"bar": "missed, with an error in a change of substrate of 0.63 eV, against a bar of 0.40 and 1.31 for predicting no change", "least_change_taken_as_resolved": "0.65 eV"}, "hole barrier": {"bar": "missed, with an error in a change of substrate of 0.80 eV, against a bar of 0.40 and 1.71 for predicting no change", "least_change_taken_as_resolved": "0.8 eV"}}, "failed": {"a barrier's change between two metals on one substrate": "an error of 0.44 eV, against a bar of 0.40 and 0.38 for predicting no change", "work of separation": "an error in a change of 1.04 J/m², against a bar of 0.45 and 0.54 for predicting no change"}}, "known_limit": "Against measurements of liquid metals on crystals with a gap, this method's works of separation did worse than predicting no change. They are those of ideal, clean faces, and can be many times the measured ones, above all on diamond, SiC and nitrides. Where our DFT code holds a lanthanide's 4f shell in the core, it uses pslibrary's PAW files with an added f projector. That projector was set by agreement with VASP, so a repeat in VASP isn't wholly independent.", "warnings": ["The 4f electrons of Gd are held in the core, as for a trivalent atom, by pslibrary's PAW files with an added f projector that was set by agreement with VASP.", "Nothing tests how far the two crystals would react in time, or whether this interface could be grown. Other faces, endings or oxygen contents can give very different values."], "substrate": {"formula": "GdAlO3", "space_group": "Pnma", "lattice_lengths_A": [5.278, 7.403, 5.214], "face": "(001)", "cells_in_the_ending": 1, "outer_planes_before_relaxing": "O₂, O at 0.7 Å, Gd₂Al₂ at 1.1 Å, O at 1.5 Å", "on_the_relaxed_bare_face": "each element's outermost atom lies at a depth of 0.0 Å for O, 0.8 Å for Gd and 1.0 Å for Al", "hse06_gap_eV": 6.84, "r2scan_rvv10_gap_without_spin_orbit_coupling_eV": 5.81, "spin_orbit_coupling_included": true, "bare_ionisation_energy_eV": 7.67, "bare_electron_affinity_eV": 0.83}, "film": {"formula": "Cu3Au", "space_group": "Pm-3m", "lattice_lengths_A": [3.726, 3.726, 3.726], "face": "(110)", "cells_in_the_ending": 1, "outer_planes_before_relaxing": "CuAu, Cu₂ at 1.3 Å, CuAu at 2.6 Å", "on_the_relaxed_bare_face": "each element's outermost atom lies at a depth of 0.0 Å for Au and 0.1 Å for Cu", "note": "The lattice lengths are the unstrained crystal's, and the bare levels the strained film's.", "bare_work_function_eV": 4.82}, "fit": "2 cells of Cu₃Au(110) on 1 of GdAlO₃(001), with [1-10] along [100], in 39.1 Å² and 110 atoms; the film is strained by +0.2% and −0.7% in the plane and +0.4% along its normal", "values": {"electron_barrier_eV": 3.81, "hole_barrier_eV": 3.03, "work_of_separation_J_per_m2": 1.62, "shortest_distance_across_A": 1.88, "interface_dipole_eV": 0.18}, "standard_errors": {}, "definitions": {"electron_barrier_eV": "The substrate's conduction edge less the Fermi level.", "hole_barrier_eV": "The Fermi level less the substrate's valence edge.", "work_of_separation_J_per_m2": "The energy to part the interface into two relaxed slabs, with the film still strained.", "shortest_distance_across_A": "The shortest distance between an atom of the substrate and one of the film.", "interface_dipole_eV": "How far joining raises the film's levels against the substrate's, from where a common vacuum level puts them."}, "search": ["the learned potential PET-MAD, with D3's dispersion, relaxed 32 placings of 4 pairs of endings, and has a work of separation of 1.74 J/m² for this one", "GdAlO₃ ends, before relaxing and in one cell of its face, in O₂, O at 0.7 Å, Gd₂Al₂ at 1.1 Å, O at 1.5 Å", "Cu₃Au ends, before relaxing and in one cell of its face, in CuAu, Cu₂ at 1.3 Å, CuAu at 2.6 Å", "the potential has no spin, and was given Y in place of Gd"], "other_endings": ["in the same DFT with Cu₃Au ending in Cu₂, CuAu at 1.3 Å, Cu₂ at 2.6 Å, which ranks 0.17 J/m² behind: electron barrier 3.42 eV, hole barrier 3.41 eV, dipole +0.24 eV and work of separation 1.44 J/m², with a bare work function of 4.50 eV for Cu₃Au and Cu–O nearest across (its joined cell's furthest atom, of Gd, moved 0.29 Å)", "in the same DFT with GdAlO₃ ending in O, O at 0.4 Å, O at 1.1 Å, Gd₂Al₂ at 1.5 Å (the cut goes through a plane of O₂, and leaves it partly filled, with O) and Cu₃Au ending in Cu₂, CuAu at 1.3 Å, Cu₂ at 2.6 Å, which ranks 0.44 J/m² behind: electron barrier 2.85 eV, hole barrier 3.99 eV, dipole +0.38 eV and work of separation 1.32 J/m², with a bare ionisation energy of 8.11 eV for GdAlO₃, a bare work function of 4.50 eV for Cu₃Au and Cu–O nearest across (its joined cell's furthest atom, of O, moved 0.66 Å)"], "bonding": "shortest distance across 1.88 Å (Cu–O, the film's atom first); contacts within 1.17 times their covalent radii and 0.7 Å of both atoms' shortest: Cu–O 5.1 per nm² at 1.88 Å, Au–Gd 10.2 per nm² at 3.47–3.51 Å, Cu–Gd 2.6 per nm² at 3.70 Å", "structure": {"cell_A": [[5.278, 0.0, 0.0], [0.0, 7.403, 0.0], [0.0, 0.0, 44.8]], "symbols": "O O O Gd Al Al Gd O O O O O O Gd Al Al Gd O O O O O O Gd Al Al Gd O O O O O O Gd Al Al Gd O O O O O O Gd Al Al Gd O O O O O O Gd Al Al Gd O O O O O O Gd Al Al Gd O O O Cu Cu Cu Au Cu Cu Cu Au Cu Cu Cu Au Cu Cu Cu Au Cu Cu Cu Au Cu Cu Cu Au Cu Cu Cu Au Cu Cu Cu Au Cu Cu Cu Au Cu Cu Cu Au", "substrate_atoms": 70, "positions_from_the_learned_potential_A": [[1.69, 3.58, 7.01], [1.69, 0.13, 7.01], [5.28, 5.55, 7.55], [2.72, 1.85, 7.85], [0.14, 7.35, 7.98], [0.14, 3.75, 7.98], [2.41, 5.55, 7.81], [5.06, 1.85, 8.06], [3.75, 3.98, 8.94], [3.76, 7.12, 8.94], [1.06, 3.98, 9.53], [1.07, 7.12, 9.53], [2.49, 1.85, 10.06], [4.99, 5.55, 10.42], [2.64, 0.0, 10.49], [2.64, 3.7, 10.49], [0.23, 1.85, 10.56], [2.77, 5.55, 10.91], [4.16, 3.37, 11.58], [4.16, 0.33, 11.58], [1.55, 3.38, 12.02], [1.55, 0.32, 12.02], [0.08, 5.55, 12.69], [2.85, 1.85, 13.03], [0.0, 0.0, 13.08], [0.0, 3.7, 13.08], [2.42, 5.55, 13.13], [5.2, 1.85, 13.48], [3.77, 4.0, 14.2], [3.77, 7.1, 14.2], [1.13, 4.0, 14.57], [1.13, 7.1, 14.57], [2.56, 1.85, 15.29], [5.06, 5.55, 15.64], [2.64, 0.0, 15.69], [2.64, 3.7, 15.69], [0.22, 1.85, 15.74], [2.72, 5.55, 16.09], [4.15, 3.4, 16.81], [4.15, 0.3, 16.81], [1.51, 3.4, 17.18], [1.51, 0.3, 17.18], [0.08, 5.55, 17.9], [2.85, 1.85, 18.25], [0.0, 0.0, 18.3], [0.0, 3.7, 18.3], [2.42, 5.55, 18.35], [5.2, 1.85, 18.69], [3.72, 4.02, 19.34], [3.72, 7.08, 19.34], [1.12, 4.01, 19.81], [1.12, 7.1, 19.81], [2.53, 1.85, 20.48], [5.02, 5.55, 20.78], [2.66, 0.01, 20.9], [2.66, 3.69, 20.9], [0.29, 1.85, 20.96], [2.74, 5.55, 21.31], [4.28, 3.5, 21.79], [4.28, 0.2, 21.79], [1.61, 3.39, 22.51], [1.61, 0.31, 22.51], [0.21, 5.55, 23.15], [2.76, 1.85, 23.83], [5.2, 0.04, 23.34], [5.2, 3.67, 23.34], [2.45, 5.56, 23.52], [5.13, 1.85, 23.68], [3.69, 3.9, 24.33], [3.69, 7.21, 24.33], [4.95, 1.85, 37.79], [2.52, 1.85, 37.79], [3.74, 0.0, 36.69], [1.1, 7.4, 36.75], [2.39, 1.85, 35.31], [5.08, 1.85, 35.32], [1.1, 0.0, 34.05], [3.74, 0.0, 34.03], [5.05, 1.85, 32.73], [2.42, 1.85, 32.73], [3.73, 0.0, 31.41], [1.1, 0.0, 31.41], [2.42, 1.85, 30.1], [5.05, 1.85, 30.11], [1.1, 0.03, 28.79], [3.74, 0.01, 28.77], [5.08, 1.85, 27.45], [2.42, 1.85, 27.39], [3.75, 7.3, 26.23], [1.11, 7.38, 26.15], [4.95, 5.55, 37.79], [2.52, 5.55, 37.79], [3.74, 3.7, 36.69], [1.1, 3.7, 36.75], [2.39, 5.55, 35.31], [5.08, 5.55, 35.32], [1.1, 3.7, 34.05], [3.74, 3.7, 34.03], [5.05, 5.55, 32.73], [2.42, 5.55, 32.73], [3.73, 3.7, 31.41], [1.1, 3.7, 31.41], [2.42, 5.55, 30.1], [5.05, 5.55, 30.11], [1.1, 3.67, 28.79], [3.74, 3.69, 28.77], [5.11, 5.55, 27.53], [2.38, 5.55, 27.51], [3.75, 3.79, 26.23], [1.11, 3.73, 26.15]], "relaxed_positions_A": [[1.69, 3.58, 7.01], [1.69, 0.13, 7.01], [5.28, 5.55, 7.55], [2.72, 1.85, 7.85], [0.14, 7.35, 7.98], [0.14, 3.75, 7.98], [2.41, 5.55, 7.81], [5.06, 1.85, 8.06], [3.75, 3.98, 8.94], [3.76, 7.12, 8.94], [1.06, 3.98, 9.53], [1.07, 7.12, 9.53], [2.49, 1.85, 10.06], [4.99, 5.55, 10.42], [2.64, 0.0, 10.49], [2.64, 3.7, 10.49], [0.23, 1.85, 10.56], [2.77, 5.55, 10.91], [4.16, 3.37, 11.58], [4.16, 0.33, 11.58], [1.55, 3.38, 12.02], [1.55, 0.32, 12.02], [0.08, 5.55, 12.69], [2.85, 1.85, 13.03], [0.0, 0.0, 13.08], [0.0, 3.7, 13.08], [2.42, 5.55, 13.13], [5.2, 1.85, 13.48], [3.77, 4.0, 14.2], [3.77, 7.1, 14.2], [1.13, 4.0, 14.57], [1.13, 7.1, 14.57], [2.56, 1.85, 15.29], [5.06, 5.55, 15.64], [2.64, 0.0, 15.69], [2.64, 3.7, 15.69], [0.22, 1.85, 15.74], [2.72, 5.55, 16.09], [4.15, 3.4, 16.81], [4.15, 0.3, 16.81], [1.51, 3.4, 17.18], [1.51, 0.3, 17.18], [0.08, 5.55, 17.9], [2.85, 1.85, 18.25], [0.0, 0.0, 18.3], [0.0, 3.7, 18.3], [2.42, 5.55, 18.35], [5.2, 1.85, 18.69], [3.75, 4.01, 19.38], [3.75, 7.1, 19.38], [1.13, 3.98, 19.81], [1.13, 7.12, 19.81], [2.56, 1.85, 20.53], [5.05, 5.55, 20.83], [2.66, 0.01, 20.91], [2.66, 3.69, 20.91], [0.25, 1.85, 20.97], [2.71, 5.55, 21.29], [4.23, 3.5, 21.89], [4.23, 0.2, 21.89], [1.58, 3.42, 22.51], [1.58, 0.28, 22.51], [0.18, 5.55, 23.22], [2.76, 1.85, 23.79], [5.2, 0.04, 23.4], [5.2, 3.67, 23.4], [2.48, 5.55, 23.54], [5.2, 1.85, 23.74], [3.7, 3.88, 24.42], [3.7, 7.23, 24.42], [4.97, 1.85, 37.89], [2.54, 1.85, 37.89], [3.76, -0.0, 36.79], [1.12, 7.4, 36.85], [2.41, 1.85, 35.41], [5.1, 1.85, 35.42], [1.12, 0.0, 34.15], [3.76, -0.0, 34.13], [5.07, 1.85, 32.83], [2.43, 1.85, 32.83], [3.75, 0.0, 31.51], [1.12, 0.0, 31.51], [2.43, 1.85, 30.17], [5.08, 1.85, 30.18], [1.12, 0.03, 28.87], [3.76, 0.01, 28.85], [5.1, 1.85, 27.52], [2.44, 1.85, 27.48], [3.78, 7.32, 26.3], [1.13, 7.38, 26.21], [4.97, 5.55, 37.89], [2.54, 5.55, 37.89], [3.76, 3.7, 36.79], [1.12, 3.7, 36.85], [2.41, 5.55, 35.41], [5.1, 5.55, 35.42], [1.12, 3.7, 34.15], [3.76, 3.7, 34.13], [5.07, 5.55, 32.83], [2.43, 5.55, 32.83], [3.75, 3.7, 31.51], [1.12, 3.7, 31.51], [2.43, 5.55, 30.17], [5.08, 5.55, 30.18], [1.12, 3.68, 28.87], [3.76, 3.69, 28.85], [5.11, 5.55, 27.59], [2.4, 5.55, 27.58], [3.78, 3.78, 26.3], [1.13, 3.73, 26.21]], "largest_force_eV_per_A": 0.023}, "run_times": ["structure search with the learned potential PET-MAD and D3 (110 atoms): 330 s on 16 vCPUs (AMD EPYC).", "r²SCAN+rVV10 potentials and edges of a bulk crystal in our DFT code (20 atoms): 5 s on 16 vCPUs (AMD EPYC).", "HSE06 band edges of a bulk crystal in our DFT code (20 atoms): 28 s on 16 vCPUs (AMD EPYC).", "r²SCAN+rVV10 relaxation of a slab in our DFT code, 5 runs (70 to 110 atoms): 213 to 2,385 s each on 16 vCPUs (AMD EPYC, Intel Xeon).", "r²SCAN+rVV10 single point of a slab in our DFT code, 5 runs (70 to 110 atoms): 93 to 862 s each on 16 vCPUs (AMD EPYC, Intel Xeon).", "r²SCAN+rVV10 relaxation of a slab in our DFT code, 2 runs (40 atoms): 26 to 43 s each on 16 vCPUs (AMD EPYC).", "r²SCAN+rVV10 single point of a slab in our DFT code, 2 runs (40 atoms): 32 to 50 s each on 16 vCPUs (AMD EPYC)."]}